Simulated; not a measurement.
{"series": "The 180° wall on (010), with the tetragonal pattern reversed and the polar layers in register, which is locally Pbca, moving so that each oxygen stays within its own tetrahedron of cations, in HfO₂, on its own relaxed lattice, with a defect at (0.25, 0.75, 0.25) of the non-polar parent's cell, in a supercell of 168 sites", "what_changes": "the defect", "about": "These values are gathered from the members' own records, and the series may have further members that aren't given here. A pair of members is compared in the methods that have both. The methods disagree on it if two put it in opposite orders, each by more than any stated margin, and it's otherwise too close to tell if one is within that margin. Signs are counted likewise. A percentage is null where the mean size is within the margin. Agreement between methods doesn't show that they're right.", "quantities": [{"quantity": "the defect's binding energy to the wall, in eV", "methods_and_checks": ["Plane-wave PAW DFT at 0 K in the DFT code. The structures are r²SCAN+rVV10's, and the other methods are single points on those, scaled to their own lattices. No measured binding energy was found. In cells of 1.5 to 2.25 times the area, those of 54 cases in wurtzites changed on average by 7% of their mean size (one more took another form), three in PbTiO₃ by 27% and nine in HfO₂ by 23%."], "members": [{"member": "N in place of O, with a charge of −1", "r²SCAN+rVV10": 0.049, "r²SCAN": 0.056, "PBEsol": 0.049, "LDA": 0.043, "HSE06": 0.061}, {"member": "a proton bound to O, with a charge of +1", "r²SCAN+rVV10": 0.012, "r²SCAN": 0.015, "PBEsol": 0.013, "LDA": 0.011, "HSE06": 0.016}, {"member": "a vacancy of O, neutral", "r²SCAN+rVV10": 0.013, "r²SCAN": 0.013, "PBEsol": 0.014, "LDA": 0.016, "HSE06": 0.011}, {"member": "a vacancy of O, with a charge of +2", "r²SCAN+rVV10": -0.002, "r²SCAN": -0.002, "PBEsol": -0.002, "LDA": -0.003, "HSE06": -0.002}], "agreement": {"margin": 0.02, "all methods": {"on_each_member's_sign": {"agree": 1, "disagree": 0, "too_close_to_tell": 3}, "on_each_pair's_order": {"agree": 3, "disagree": 0, "too_close_to_tell": 3}}, "r²SCAN against r²SCAN+rVV10": {"on_each_member's_sign": {"agree": 1, "disagree": 0, "too_close_to_tell": 3}, "on_each_pair's_order": {"agree": 3, "disagree": 0, "too_close_to_tell": 3}, "mean_difference": 0.0025, "mean_absolute_difference_as_percent_of_the_mean_size": null, "mean_absolute_difference_in_changes_between_members_as_percent_of_their_mean_size": 15.6}, "PBEsol against r²SCAN+rVV10": {"on_each_member's_sign": {"agree": 1, "disagree": 0, "too_close_to_tell": 3}, "on_each_pair's_order": {"agree": 3, "disagree": 0, "too_close_to_tell": 3}, "mean_difference": 0.0005, "mean_absolute_difference_as_percent_of_the_mean_size": null, "mean_absolute_difference_in_changes_between_members_as_percent_of_their_mean_size": 2.6}, "LDA against r²SCAN+rVV10": {"on_each_member's_sign": {"agree": 1, "disagree": 0, "too_close_to_tell": 3}, "on_each_pair's_order": {"agree": 3, "disagree": 0, "too_close_to_tell": 3}, "mean_difference": -0.00125, "mean_absolute_difference_as_percent_of_the_mean_size": null, "mean_absolute_difference_in_changes_between_members_as_percent_of_their_mean_size": 17.5}, "HSE06 against r²SCAN+rVV10": {"on_each_member's_sign": {"agree": 1, "disagree": 0, "too_close_to_tell": 3}, "on_each_pair's_order": {"agree": 3, "disagree": 0, "too_close_to_tell": 3}, "mean_difference": 0.0035, "mean_absolute_difference_as_percent_of_the_mean_size": null, "mean_absolute_difference_in_changes_between_members_as_percent_of_their_mean_size": 29.9}}}, {"quantity": "the barrier of the step through the defect, as the mean of its two directions, less the clean wall's, in eV", "methods_and_checks": ["Plane-wave PAW DFT at 0 K in the DFT code. The structures are r²SCAN+rVV10's, and the other methods are single points on those, scaled to their own lattices. These barriers are for a periodic cell, and none has been checked against a measurement. In AlN eight defects' effects on one changed by 100% of their mean size, on average, in a cell of twice the area."], "members": [{"member": "N in place of O, with a charge of −1", "note": "Switching carries the defect along, and a wall that leaves it behind wasn't calculated.", "r²SCAN+rVV10": -0.116, "r²SCAN": -0.095, "PBEsol": -0.124, "LDA": -0.171, "HSE06": -0.151}, {"member": "a proton bound to O, with a charge of +1", "note": "Band 2 has more humps than its images resolve, so a lower form or path may have been missed. Switching carries the defect along, and a wall that leaves it behind wasn't calculated.", "r²SCAN+rVV10": 0.49, "r²SCAN": 0.473, "PBEsol": 0.399, "LDA": 0.401, "HSE06": 0.474}, {"member": "a vacancy of O, neutral", "note": "Switching carries the defect along, and a wall that leaves it behind wasn't calculated.", "r²SCAN+rVV10": -0.222, "r²SCAN": -0.211, "PBEsol": -0.167, "LDA": -0.171, "HSE06": -0.188}, {"member": "a vacancy of O, with a charge of +2", "note": "Switching carries the defect along, and a wall that leaves it behind wasn't calculated.", "r²SCAN+rVV10": -1.467, "r²SCAN": -1.392, "PBEsol": -1.325, "LDA": -1.396, "HSE06": -1.349}], "agreement": {"margin": 0.02, "all methods": {"on_each_member's_sign": {"agree": 4, "disagree": 0}, "on_each_pair's_order": {"agree": 5, "disagree": 0, "too_close_to_tell": 1}}, "r²SCAN against r²SCAN+rVV10": {"on_each_member's_sign": {"agree": 4, "disagree": 0}, "on_each_pair's_order": {"agree": 6, "disagree": 0}, "mean_difference": 0.0225, "mean_absolute_difference_as_percent_of_the_mean_size": 5.4, "mean_absolute_difference_in_changes_between_members_as_percent_of_their_mean_size": 4.8}, "PBEsol against r²SCAN+rVV10": {"on_each_member's_sign": {"agree": 4, "disagree": 0}, "on_each_pair's_order": {"agree": 6, "disagree": 0}, "mean_difference": 0.0245, "mean_absolute_difference_as_percent_of_the_mean_size": 12.9, "mean_absolute_difference_in_changes_between_members_as_percent_of_their_mean_size": 12.7}, "LDA against r²SCAN+rVV10": {"on_each_member's_sign": {"agree": 4, "disagree": 0}, "on_each_pair's_order": {"agree": 5, "disagree": 0, "too_close_to_tell": 1}, "mean_difference": -0.0055, "mean_absolute_difference_as_percent_of_the_mean_size": 11.6, "mean_absolute_difference_in_changes_between_members_as_percent_of_their_mean_size": 9.8}, "HSE06 against r²SCAN+rVV10": {"on_each_member's_sign": {"agree": 4, "disagree": 0}, "on_each_pair's_order": {"agree": 6, "disagree": 0}, "mean_difference": 0.0253, "mean_absolute_difference_as_percent_of_the_mean_size": 8.8, "mean_absolute_difference_in_changes_between_members_as_percent_of_their_mean_size": 8.5}}}, {"quantity": "the highest climb to pass the defect, in the harder direction, less the clean wall's barrier, in eV", "methods_and_checks": ["Plane-wave PAW DFT at 0 K in the DFT code. The structures are r²SCAN+rVV10's, and the other methods are single points on those, scaled to their own lattices. These barriers are for a periodic cell, and none has been checked against a measurement. In AlN eight defects' effects on one changed by 100% of their mean size, on average, in a cell of twice the area."], "members": [{"member": "N in place of O, with a charge of −1", "note": "Switching carries the defect along, and a wall that leaves it behind wasn't calculated.", "r²SCAN+rVV10": 0.252, "r²SCAN": 0.239, "PBEsol": 0.229, "LDA": 0.25, "HSE06": 0.24}, {"member": "a proton bound to O, with a charge of +1", "note": "Band 2 has more humps than its images resolve, so a lower form or path may have been missed. Switching carries the defect along, and a wall that leaves it behind wasn't calculated.", "r²SCAN+rVV10": 0.51, "r²SCAN": 0.496, "PBEsol": 0.42, "LDA": 0.419, "HSE06": 0.499}, {"member": "a vacancy of O, neutral", "note": "Switching carries the defect along, and a wall that leaves it behind wasn't calculated.", "r²SCAN+rVV10": 0.013, "r²SCAN": 0.013, "PBEsol": 0.014, "LDA": 0.016, "HSE06": 0.011}, {"member": "a vacancy of O, with a charge of +2", "note": "Switching carries the defect along, and a wall that leaves it behind wasn't calculated.", "r²SCAN+rVV10": 0.005, "r²SCAN": 0.099, "PBEsol": 0.044, "LDA": 0.0, "HSE06": 0.049}], "agreement": {"margin": 0.02, "all methods": {"on_each_member's_sign": {"agree": 2, "disagree": 0, "too_close_to_tell": 2}, "on_each_pair's_order": {"agree": 5, "disagree": 0, "too_close_to_tell": 1}}, "r²SCAN against r²SCAN+rVV10": {"on_each_member's_sign": {"agree": 2, "disagree": 0, "too_close_to_tell": 2}, "on_each_pair's_order": {"agree": 5, "disagree": 0, "too_close_to_tell": 1}, "mean_difference": 0.0167, "mean_absolute_difference_as_percent_of_the_mean_size": 15.5, "mean_absolute_difference_in_changes_between_members_as_percent_of_their_mean_size": 19.2}, "PBEsol against r²SCAN+rVV10": {"on_each_member's_sign": {"agree": 2, "disagree": 0, "too_close_to_tell": 2}, "on_each_pair's_order": {"agree": 5, "disagree": 0, "too_close_to_tell": 1}, "mean_difference": -0.0183, "mean_absolute_difference_as_percent_of_the_mean_size": 19.6, "mean_absolute_difference_in_changes_between_members_as_percent_of_their_mean_size": 23.4}, "LDA against r²SCAN+rVV10": {"on_each_member's_sign": {"agree": 2, "disagree": 0, "too_close_to_tell": 2}, "on_each_pair's_order": {"agree": 5, "disagree": 0, "too_close_to_tell": 1}, "mean_difference": -0.0238, "mean_absolute_difference_as_percent_of_the_mean_size": 12.9, "mean_absolute_difference_in_changes_between_members_as_percent_of_their_mean_size": 16.2}, "HSE06 against r²SCAN+rVV10": {"on_each_member's_sign": {"agree": 2, "disagree": 0, "too_close_to_tell": 2}, "on_each_pair's_order": {"agree": 5, "disagree": 0, "too_close_to_tell": 1}, "mean_difference": 0.00475, "mean_absolute_difference_as_percent_of_the_mean_size": 8.8, "mean_absolute_difference_in_changes_between_members_as_percent_of_their_mean_size": 10.1}}}]}